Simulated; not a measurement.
{"material": "P2₁ Te₂O₅(100) on I4/mmm La₂O₂Te(101)", "family": "junctions of semiconductors and insulators", "design": {"substrate": "La2O2Te", "film": "Te2O5", "fit": 1}, "method": "One abrupt interface between two stoichiometric slabs in vacuum, at 0 K, with the film strained to the substrate. Indices are on the axes of each space group's standard setting. Each crystal was relaxed beforehand in r²SCAN+rVV10 in VASP. The learned potential PET-MAD ranked its faces and endings, and with D3 chose the arrangement, and but for magnetic metals and some other magnets set the film's thinning and inner displacements and each slab's far face, which DFT holds as they are. r²SCAN+rVV10 in our DFT code (PAW, 480 eV, dipole correction) relaxed up to 6 Å on each side of the interface, and the same atoms of each slab alone, for up to three pairs of endings. The values are those of the pair with the highest work of separation less the cost of its two cuts, which is the potential's less what the bare slabs gain in DFT. Band edges are those of the unstrained bulk crystals in HSE06, plus any spin–orbit shift from r²SCAN in VASP, lined up by the atoms' potentials in each slab's middle, and followed to the interface along any field there.", "check_against_measurements": {"summary": "The valence offsets were compared with published measurements on 103 pairs, whatever face was measured, and the conduction offsets on 40, many of them derived from measured gaps. They were 0.91 and 0.93 eV off (root mean square). Half of the valence offsets were within 0.38 eV, but 19 missed by over 1 eV, and the worst by 3.9 eV. Sorted afterwards, those with a face that is said to be made neutral by a partly filled plane, or with a warning of a field, did no better than predicting no change, and those with a gap of over 6 eV were about 1.2 eV off. The work and the dipole are unchecked. About a fifth of the library was added after this comparison: most of its magnets, ordered alloys and semimetals, every crystal of over 24 atoms, and those with Pr, Nd or a noble gas.", "properties": {"valence offset": {"bar": "missed, with a mean error in a change of 0.92 eV, against a bar of 0.35 and 1.76 for predicting no change", "least_change_taken_as_resolved": "0.95 eV"}, "conduction offset": {"bar": "missed, with a mean error in a change of 0.70 eV, against a bar of 0.35 and 1.42 for predicting no change", "least_change_taken_as_resolved": "0.95 eV"}}}, "known_limit": "Our DFT code often warns that a k-mesh, which is shifted off Γ, lacks the crystal's symmetry. For 107 bulk crystals with that warning, the HSE06 gaps were within 0.1 eV of VASP's. Its effect on the slabs is untested.", "warnings": ["Nothing tests how far the two crystals would react in time, or whether this interface could be grown. Other faces, endings or oxygen contents can give very different values."], "caution": "Some of these results are doubtful; see the notes after them.", "substrate": {"formula": "La2O2Te", "space_group": "I4/mmm", "lattice_lengths_A": [4.113, 4.113, 13.07], "face": "(101)", "cells_in_the_ending": 1, "outer_planes_before_relaxing": "La, O at 0.4 Å, Te at 1.3 Å, O at 2.3 Å", "on_the_relaxed_bare_face": "each element's outermost atom lies at a depth of 0.0 Å for La, 0.1 Å for O and 1.1 Å for Te", "hse06_gap_eV": 2.62, "r2scan_rvv10_gap_without_spin_orbit_coupling_eV": 2.46, "spin_orbit_coupling_included": true, "bare_ionisation_energy_eV": 2.98, "bare_electron_affinity_eV": 0.37}, "film": {"formula": "Te2O5", "space_group": "P2_1", "lattice_lengths_A": [5.371, 4.681, 7.903], "face": "(100)", "cells_in_the_ending": 1, "outer_planes_before_relaxing": "O, O at 0.6 Å, Te at 1.1 Å, TeO₂ at 1.7 Å", "on_the_relaxed_bare_face": "each element's outermost atom lies at a depth of 0.0 Å for O and 1.7 Å for Te", "note": "The lattice lengths are the unstrained crystal's, and the bare levels the strained film's.", "hse06_gap_eV": 3.33, "r2scan_rvv10_gap_without_spin_orbit_coupling_eV": 2.56, "spin_orbit_coupling_included": true, "bare_ionisation_energy_eV": 9.59, "bare_electron_affinity_eV": 6.25}, "fit": "3 cells of Te₂O₅(100) on 4 of La₂O₂Te(101), with [01-1] along [13-1], in 112.7 Å² and 268 atoms; the film is strained by +1.9% and −0.3% in the plane and −0.9% along its normal", "values": {"valence_offset_eV": -1.88, "conduction_offset_eV": -1.16, "work_of_separation_J_per_m2": 1.22, "shortest_distance_across_A": 2.29, "interface_dipole_eV": 4.72, "alignment": "staggered (type II), with the lower conduction edge in Te₂O₅ and the higher valence edge in La₂O₂Te"}, "standard_errors": {"valence_offset_eV": 0.05, "conduction_offset_eV": 0.05, "interface_dipole_eV": 0.05}, "definitions": {"valence_offset_eV": "The film's valence edge less the substrate's.", "conduction_offset_eV": "The film's conduction edge less the substrate's.", "work_of_separation_J_per_m2": "The energy to part the interface into two relaxed slabs, with the film still strained.", "shortest_distance_across_A": "The shortest distance between an atom of the substrate and one of the film.", "interface_dipole_eV": "How far joining raises the film's levels against the substrate's, from where a common vacuum level puts them.", "standard_errors": "Rough allowances for tied endings, a field in a slab, charge in r²SCAN's bands or a semimetal's gap on the k-mesh. They aren't statistical, and leave out the method's own error."}, "search": ["the learned potential PET-MAD, with D3's dispersion, relaxed 32 placings of 2 pairs of endings, and has a work of separation of 1.36 J/m² for this one", "La₂O₂Te ends, before relaxing and in one cell of its face, in La, O at 0.4 Å, Te at 1.3 Å, O at 2.3 Å", "Te₂O₅ ends, before relaxing and in one cell of its face, in O, O at 0.6 Å, Te at 1.1 Å, TeO₂ at 1.7 Å", "Te₂O₅ is chiral, and the search may have laid it in either hand"], "other_endings": ["in the same DFT with Te₂O₅ ending in O, O at 1.0 Å, Te at 1.4 Å, TeO₂ at 2.0 Å, which ranks 0.11 J/m² behind: valence offset −2.51 eV, conduction offset −1.79 eV, dipole +4.09 eV and work of separation 1.10 J/m², with a bare ionisation energy of 9.58 eV for Te₂O₅ and O–Te nearest across (its joined cell's furthest atom, of O, moved 3.35 Å; less sure, for a field in a slab, next to no gap in the joined cell, a rearranged joined cell and the start of a reaction or of mixing)"], "bonding": "shortest distance across 2.29 Å (O–La, the film's atom first); contacts within 1.17 times their covalent radii and 0.7 Å of both atoms' shortest: O–La 8.0 per nm² at 2.29–2.90 Å", "structure": {"cell_A": [[-6.17, 6.851, 0.0], [-10.283, -6.851, 0.0], [0.0, 0.0, 53.76]], "symbols": "La O Te O La La O Te O La La O Te O La La O Te O La La O Te O La La O Te O La La O Te O La La O Te O La La O Te O La La O Te O La La O Te O La La O Te O La La O Te O La La O Te O La La O Te O La La O Te O La La O Te O La La O Te O La La O Te O La La O Te O La O O Te O Te O O O O Te O Te O O O O Te O Te O O O O Te O Te O O O O Te O Te O O O O Te O Te O O O O Te O Te O O O O Te O Te O O O O Te O Te O O O O Te O Te O O O O Te O Te O O O O Te O Te O O O O Te O Te O O O O Te O Te O O O O Te O Te O O O O Te O Te O O O O Te O Te O O O O Te O Te O O O O Te O Te O O O O Te O Te O O O O Te O Te O O O O Te O Te O O O O Te O Te O O O O Te O Te O O", "substrate_atoms": 100, "positions_from_the_learned_potential_A": [[-12.34, 0.4, 6.51], [-10.28, 1.4, 6.64], [-6.17, -2.04, 7.57], [-12.34, 1.13, 8.61], [-10.28, 2.3, 8.86], [-4.11, -0.61, 10.24], [-10.28, 0.58, 10.54], [-6.17, -3.15, 11.52], [-4.11, -0.03, 12.5], [-10.28, 1.11, 12.86], [-4.11, -1.79, 14.1], [-6.17, -0.65, 14.46], [-12.34, 2.47, 15.44], [-4.11, -1.26, 16.42], [-6.17, -0.12, 16.78], [-10.28, 3.83, 18.02], [-6.17, -1.88, 18.38], [-12.34, 1.23, 19.36], [-4.11, -2.46, 20.29], [-6.19, -1.35, 20.69], [-10.27, 2.68, 22.04], [-6.2, -3.04, 22.23], [-12.26, 0.05, 23.16], [-10.28, 3.53, 24.04], [-6.19, -2.39, 24.56], [-8.23, 0.4, 6.51], [-6.17, 1.4, 6.64], [-8.23, 4.81, 7.57], [-8.23, 1.13, 8.61], [-6.17, 2.3, 8.86], [-6.17, 6.24, 10.24], [-6.17, 0.58, 10.54], [-8.23, 3.7, 11.52], [-6.17, 6.82, 12.5], [-6.17, 1.11, 12.86], [-6.17, 5.06, 14.1], [-2.06, -0.65, 14.46], [-8.23, 2.47, 15.44], [-6.17, 5.59, 16.42], [-2.06, -0.12, 16.78], [-6.17, 3.83, 18.02], [-8.23, 4.97, 18.38], [-8.23, 1.23, 19.36], [-6.16, 4.35, 20.3], [-8.2, 5.5, 20.71], [-6.17, 2.72, 22.21], [-8.2, 3.85, 22.3], [-8.3, 0.11, 23.34], [-6.27, 3.37, 24.37], [-8.3, 4.35, 24.73], [-4.11, 0.4, 6.51], [-2.06, 1.4, 6.64], [-14.39, -2.04, 7.57], [-4.11, 1.13, 8.61], [-12.34, -4.55, 8.86], [-12.34, -0.61, 10.24], [-2.06, 0.58, 10.54], [-4.11, 3.7, 11.52], [-12.34, -0.03, 12.5], [-2.06, 1.11, 12.86], [-12.34, -1.79, 14.1], [-14.4, -0.65, 14.46], [-4.11, 2.47, 15.44], [-12.34, -1.26, 16.42], [-14.4, -0.12, 16.78], [-12.34, -3.02, 18.02], [-14.4, -1.88, 18.38], [-4.11, 1.23, 19.36], [-12.34, -2.51, 20.29], [-14.39, -1.41, 20.76], [-12.36, -4.23, 22.09], [-4.1, 3.76, 22.34], [-4.09, 0.12, 23.24], [-12.27, -3.64, 24.26], [-4.05, 3.93, 25.09], [-10.28, -6.45, 6.51], [-8.23, -5.45, 6.64], [-10.28, -2.04, 7.57], [-10.28, -5.72, 8.61], [-8.23, -4.55, 8.86], [-8.23, -0.61, 10.24], [-14.4, 0.58, 10.54], [-10.28, -3.15, 11.52], [-8.23, -0.03, 12.5], [-14.4, 1.11, 12.86], [-8.23, -1.79, 14.1], [-10.28, -0.65, 14.46], [-10.28, -4.38, 15.44], [-8.23, -1.26, 16.42], [-10.28, -0.12, 16.78], [-8.23, -3.02, 18.02], [-10.28, -1.88, 18.38], [-10.28, -5.62, 19.36], [-8.22, -2.49, 20.28], [-10.29, -1.37, 20.69], [-8.24, -4.21, 22.1], [-10.3, -3.09, 22.21], [-16.38, -0.02, 23.23], [-8.26, -3.38, 24.18], [-10.34, -2.46, 24.57], [-4.93, 5.24, 47.25], [-7.21, 4.48, 46.0], [-5.42, 4.99, 45.56], [-13.85, -1.46, 45.0], [-8.88, 4.02, 44.97], [-3.13, -1.0, 44.86], [-6.02, 6.44, 44.45], [-5.2, 3.61, 44.17], [-2.72, 1.33, 43.43], [-13.04, -2.19, 43.43], [-7.75, 4.2, 43.41], [-15.44, 0.54, 42.89], [-14.17, -0.72, 42.42], [-0.42, -0.18, 41.8], [-5.85, 3.99, 41.52], [-8.44, 4.91, 40.82], [-6.68, 5.36, 40.38], [-15.14, -0.99, 39.88], [-2.66, 2.16, 39.78], [-13.24, -2.83, 39.67], [-1.12, -0.05, 39.21], [-6.49, 4.13, 38.88], [-12.97, -0.45, 38.33], [-14.38, -1.75, 38.3], [-9.04, 4.61, 38.25], [-10.57, -5.9, 37.72], [-15.44, -0.29, 37.27], [-1.73, 0.2, 36.66], [-7.18, 4.41, 36.34], [-3.61, -1.54, 35.68], [-1.85, -1.09, 35.25], [-6.2, 6.27, 34.74], [-4.0, 2.57, 34.64], [-4.3, 4.43, 34.54], [-2.46, 0.36, 34.07], [-7.83, 4.53, 33.74], [-14.31, -0.04, 33.19], [-5.44, 5.51, 33.16], [-2.84, 2.73, 33.12], [-1.63, 1.36, 32.59], [-0.32, 0.11, 32.14], [-3.04, 0.7, 31.37], [-8.54, 4.81, 31.2], [-3.43, 3.49, 30.25], [-3.22, -0.72, 30.09], [-1.4, -0.29, 29.5], [-5.0, 2.78, 29.11], [-5.73, 4.56, 29.47], [-12.56, -1.43, 28.8], [-3.08, -2.0, 28.6], [-15.62, 0.1, 28.07], [-6.65, 5.63, 28.11], [-4.21, 3.08, 27.45], [-11.93, -0.48, 27.19], [-1.76, -0.04, 26.5], [-13.25, -1.3, 26.08], [-7.67, -3.9, 47.25], [-9.95, -4.66, 46.0], [-8.16, -4.15, 45.56], [-6.31, -3.74, 45.0], [-11.63, -5.12, 44.97], [-12.04, -3.28, 44.86], [-8.76, -2.69, 44.45], [-14.11, 1.32, 44.17], [-11.63, -0.95, 43.43], [-11.67, 2.38, 43.43], [-10.49, -4.93, 43.41], [-7.9, -1.74, 42.89], [-6.63, -3.01, 42.42], [-9.33, -2.47, 41.8], [-8.59, -5.14, 41.52], [-11.18, -4.23, 40.82], [-9.42, -3.78, 40.38], [-7.6, -3.27, 39.88], [-11.57, -0.12, 39.78], [-11.87, 1.74, 39.67], [-10.03, -2.33, 39.21], [-9.23, -5.01, 38.88], [-5.43, -2.73, 38.33], [-6.84, -4.03, 38.3], [-11.78, -4.53, 38.25], [-9.2, -1.33, 37.72], [-7.89, -2.58, 37.27], [-10.64, -2.09, 36.66], [-9.92, -4.73, 36.34], [-12.53, -3.82, 35.68], [-10.76, -3.37, 35.25], [-8.94, -2.87, 34.74], [-12.91, 0.29, 34.64], [-13.21, 2.15, 34.54], [-11.37, -1.93, 34.07], [-10.57, -4.6, 33.74], [-6.77, -2.33, 33.19], [-8.18, -3.62, 33.16], [-11.75, 0.45, 33.12], [-10.54, -0.93, 32.59], [-9.24, -2.17, 32.14], [-11.94, -1.62, 31.43], [-11.26, -4.31, 31.22], [-12.44, 1.23, 30.58], [-11.9, -2.94, 29.98], [-10.09, -2.38, 29.59], [-14.11, 0.57, 29.56], [-8.64, -4.53, 29.64], [-11.4, 3.09, 29.04], [-11.55, -4.11, 28.51], [-8.05, -2.2, 28.05], [-9.59, -3.5, 28.06], [-13.19, 0.91, 27.94], [-4.48, -2.87, 27.53], [-10.53, -2.07, 26.88], [-5.73, -3.62, 26.39], [-6.3, 0.67, 47.25], [-8.58, -0.09, 46.0], [-6.79, 0.42, 45.56], [-4.94, 0.83, 45.0], [-10.26, -0.55, 44.97], [-10.67, 1.28, 44.86], [-7.39, 1.88, 44.45], [-6.57, -0.96, 44.17], [-10.26, 3.62, 43.43], [-4.13, 0.09, 43.43], [-9.12, -0.36, 43.41], [-6.53, 2.83, 42.89], [-5.26, 1.56, 42.42], [-7.96, 2.1, 41.8], [-7.22, -0.58, 41.52], [-9.81, 0.34, 40.82], [-8.05, 0.79, 40.38], [-6.23, 1.29, 39.88], [-4.03, -2.4, 39.78], [-4.33, -0.54, 39.67], [-8.66, 2.24, 39.21], [-7.86, -0.44, 38.88], [-4.06, 1.84, 38.33], [-5.47, 0.54, 38.3], [-10.41, 0.04, 38.25], [-7.83, 3.23, 37.72], [-6.52, 1.99, 37.27], [-9.27, 2.48, 36.66], [-8.55, -0.16, 36.34], [-11.15, 0.75, 35.68], [-9.39, 1.2, 35.25], [-7.57, 1.7, 34.74], [-5.37, -2.0, 34.64], [-5.67, -0.14, 34.54], [-10.0, 2.64, 34.07], [-9.2, -0.03, 33.74], [-5.4, 2.24, 33.19], [-6.81, 0.94, 33.16], [-4.21, -1.84, 33.12], [-9.17, 3.64, 32.59], [-7.87, 2.4, 32.14], [-10.6, 2.94, 31.5], [-9.85, 0.25, 31.23], [-5.0, -0.94, 30.56], [-10.66, 1.6, 30.11], [-8.89, 2.25, 29.53], [-6.87, -1.67, 29.51], [-7.34, 0.16, 29.45], [-3.74, 0.58, 28.6], [-10.43, 0.52, 28.57], [-6.69, 2.38, 27.87], [-8.23, 1.28, 28.0], [-5.67, -1.39, 28.02], [-3.53, 0.46, 26.68], [-9.18, 2.98, 26.83], [-4.08, -1.41, 26.15]], "relaxed_positions_A": [[-12.34, 0.4, 6.51], [-10.28, 1.4, 6.64], [-6.17, -2.04, 7.57], [-12.34, 1.13, 8.61], [-10.28, 2.3, 8.86], [-4.11, -0.61, 10.24], [-10.28, 0.58, 10.54], [-6.17, -3.15, 11.52], [-4.11, -0.03, 12.5], [-10.28, 1.11, 12.86], [-4.11, -1.79, 14.1], [-6.17, -0.65, 14.46], [-12.34, 2.47, 15.44], [-4.11, -1.26, 16.42], [-6.17, -0.12, 16.78], [-10.28, 3.83, 18.02], [-6.17, -1.88, 18.38], [-12.34, 1.23, 19.36], [-4.1, -2.45, 20.3], [-6.18, -1.29, 20.68], [-10.28, 2.7, 22.03], [-6.19, -2.98, 22.25], [-12.44, 0.17, 23.4], [-10.32, 3.43, 24.08], [-6.19, -2.37, 24.58], [-8.23, 0.4, 6.51], [-6.17, 1.4, 6.64], [-8.23, 4.81, 7.57], [-8.23, 1.13, 8.61], [-6.17, 2.3, 8.86], [-6.17, 6.24, 10.24], [-6.17, 0.58, 10.54], [-8.23, 3.7, 11.52], [-6.17, 6.82, 12.5], [-6.17, 1.11, 12.86], [-6.17, 5.06, 14.1], [-2.06, -0.65, 14.46], [-8.23, 2.47, 15.44], [-6.17, 5.59, 16.42], [-2.06, -0.12, 16.78], [-6.17, 3.83, 18.02], [-8.23, 4.97, 18.38], [-8.23, 1.23, 19.36], [-6.16, 4.36, 20.37], [-8.23, 5.46, 20.7], [-6.15, 2.65, 22.19], [-8.17, 3.83, 22.35], [-8.47, 0.11, 23.27], [-6.19, 3.29, 24.38], [-8.3, 4.1, 24.78], [-4.11, 0.4, 6.51], [-2.06, 1.4, 6.64], [-14.39, -2.04, 7.57], [-4.11, 1.13, 8.61], [-12.34, -4.55, 8.86], [-12.34, -0.61, 10.24], [-2.06, 0.58, 10.54], [-4.11, 3.7, 11.52], [-12.34, -0.03, 12.5], [-2.06, 1.11, 12.86], [-12.34, -1.79, 14.1], [-14.4, -0.65, 14.46], [-4.11, 2.47, 15.44], [-12.34, -1.26, 16.42], [-14.4, -0.12, 16.78], [-12.34, -3.02, 18.02], [-14.4, -1.88, 18.38], [-4.11, 1.23, 19.36], [-12.35, -2.5, 20.31], [-14.39, -1.44, 20.75], [-12.38, -4.25, 22.02], [-4.07, 3.7, 22.35], [-3.95, 0.07, 23.23], [-12.23, -3.88, 24.25], [-3.98, 3.7, 25.12], [-10.28, -6.45, 6.51], [-8.23, -5.45, 6.64], [-10.28, -2.04, 7.57], [-10.28, -5.72, 8.61], [-8.23, -4.55, 8.86], [-8.23, -0.61, 10.24], [-14.4, 0.58, 10.54], [-10.28, -3.15, 11.52], [-8.23, -0.03, 12.5], [-14.4, 1.11, 12.86], [-8.23, -1.79, 14.1], [-10.28, -0.65, 14.46], [-10.28, -4.38, 15.44], [-8.23, -1.26, 16.42], [-10.28, -0.12, 16.78], [-8.23, -3.02, 18.02], [-10.28, -1.88, 18.38], [-10.28, -5.62, 19.36], [-8.24, -2.45, 20.3], [-10.29, -1.35, 20.69], [-8.22, -4.09, 22.07], [-10.33, -3.08, 22.25], [-15.18, -0.0, 23.83], [-8.27, -3.31, 24.22], [-10.4, -2.55, 24.61], [-4.84, 5.1, 47.24], [-7.11, 4.34, 45.98], [-5.33, 4.85, 45.54], [-13.76, -1.59, 44.99], [-8.79, 3.88, 44.95], [-3.04, -1.14, 44.84], [-5.93, 6.31, 44.43], [-5.11, 3.47, 44.16], [-2.62, 1.2, 43.41], [-12.95, -2.33, 43.41], [-7.65, 4.07, 43.39], [-15.35, 0.4, 42.88], [-14.08, -0.86, 42.4], [-0.33, -0.32, 41.78], [-5.75, 3.85, 41.51], [-8.35, 4.77, 40.81], [-6.59, 5.22, 40.37], [-15.05, -1.13, 39.86], [-2.57, 2.03, 39.76], [-13.15, -2.97, 39.66], [-1.02, -0.19, 39.19], [-6.4, 3.99, 38.87], [-12.88, -0.59, 38.32], [-14.29, -1.89, 38.29], [-8.95, 4.47, 38.24], [-10.48, -6.04, 37.71], [-15.34, -0.43, 37.26], [-1.64, 0.06, 36.64], [-7.08, 4.27, 36.33], [-3.52, -1.68, 35.67], [-1.76, -1.23, 35.23], [-6.1, 6.13, 34.72], [-3.91, 2.43, 34.63], [-4.21, 4.29, 34.52], [-2.37, 0.22, 34.06], [-7.74, 4.39, 33.73], [-14.22, -0.18, 33.18], [-5.35, 5.37, 33.15], [-2.75, 2.59, 33.1], [-1.54, 1.22, 32.57], [-0.23, -0.03, 32.12], [-2.9, 0.56, 31.34], [-8.46, 4.66, 31.18], [-3.28, 3.33, 30.24], [-3.08, -0.85, 30.06], [-1.25, -0.49, 29.49], [-4.84, 2.61, 29.16], [-5.63, 4.34, 29.61], [-12.41, -1.6, 28.82], [-3.01, -2.18, 28.62], [-15.48, -0.23, 28.03], [-6.5, 5.32, 28.19], [-4.19, 3.08, 27.49], [-11.73, -0.66, 27.27], [-1.58, -0.4, 26.38], [-12.77, -1.68, 26.05], [-7.58, -4.03, 47.24], [-9.86, -4.79, 45.98], [-8.07, -4.29, 45.54], [-6.22, -3.88, 44.99], [-11.53, -5.26, 44.95], [-11.95, -3.42, 44.84], [-8.67, -2.83, 44.43], [-14.02, 1.19, 44.16], [-11.54, -1.09, 43.41], [-11.58, 2.24, 43.41], [-10.4, -5.07, 43.39], [-7.81, -1.88, 42.88], [-6.54, -3.15, 42.4], [-9.24, -2.61, 41.78], [-8.5, -5.28, 41.51], [-11.09, -4.37, 40.81], [-9.33, -3.92, 40.37], [-7.5, -3.41, 39.86], [-11.48, -0.26, 39.76], [-11.78, 1.6, 39.66], [-9.94, -2.47, 39.19], [-9.14, -5.15, 38.87], [-5.34, -2.87, 38.32], [-6.75, -4.17, 38.29], [-11.69, -4.67, 38.24], [-9.11, -1.47, 37.71], [-7.8, -2.72, 37.26], [-10.55, -2.22, 36.64], [-9.83, -4.87, 36.33], [-12.43, -3.96, 35.67], [-10.67, -3.51, 35.23], [-8.85, -3.01, 34.72], [-12.82, 0.15, 34.63], [-13.12, 2.01, 34.52], [-11.28, -2.06, 34.06], [-10.48, -4.74, 33.73], [-6.68, -2.46, 33.18], [-8.09, -3.76, 33.15], [-11.66, 0.31, 33.1], [-10.45, -1.07, 32.57], [-9.14, -2.31, 32.12], [-11.83, -1.8, 31.43], [-11.14, -4.48, 31.2], [-12.39, 1.07, 30.53], [-11.76, -3.1, 29.99], [-9.96, -2.54, 29.62], [-14.02, 0.35, 29.49], [-8.57, -4.75, 29.55], [-11.33, 2.94, 29.04], [-11.4, -4.21, 28.47], [-7.88, -2.36, 28.17], [-9.41, -3.59, 28.09], [-13.1, 0.68, 27.86], [-4.42, -2.98, 27.54], [-10.24, -1.99, 26.97], [-5.71, -3.65, 26.42], [-6.21, 0.53, 47.24], [-8.49, -0.23, 45.98], [-6.7, 0.28, 45.54], [-4.85, 0.69, 44.99], [-10.16, -0.69, 44.95], [-10.58, 1.15, 44.84], [-7.3, 1.74, 44.43], [-6.48, -1.1, 44.16], [-10.16, 3.48, 43.41], [-4.04, -0.05, 43.41], [-9.02, -0.5, 43.39], [-6.44, 2.69, 42.88], [-5.16, 1.42, 42.4], [-7.87, 1.96, 41.78], [-7.12, -0.71, 41.51], [-9.72, 0.2, 40.81], [-7.96, 0.65, 40.37], [-6.13, 1.16, 39.86], [-3.94, -2.54, 39.76], [-4.24, -0.68, 39.66], [-8.57, 2.1, 39.19], [-7.77, -0.58, 38.87], [-3.97, 1.7, 38.32], [-5.37, 0.4, 38.29], [-10.32, -0.1, 38.24], [-7.74, 3.09, 37.71], [-6.43, 1.85, 37.26], [-9.18, 2.34, 36.64], [-8.45, -0.3, 36.33], [-11.06, 0.61, 35.67], [-9.3, 1.06, 35.23], [-7.48, 1.56, 34.72], [-5.28, -2.13, 34.63], [-5.58, -0.28, 34.52], [-9.91, 2.5, 34.06], [-9.11, -0.17, 33.73], [-5.31, 2.1, 33.18], [-6.72, 0.8, 33.15], [-4.12, -1.98, 33.1], [-9.08, 3.5, 32.57], [-7.77, 2.26, 32.12], [-10.52, 2.78, 31.51], [-9.8, 0.1, 31.19], [-4.85, -1.02, 30.56], [-10.61, 1.47, 30.12], [-8.84, 2.06, 29.55], [-6.7, -1.78, 29.61], [-7.23, 0.04, 29.52], [-3.51, 0.43, 28.52], [-10.4, 0.34, 28.58], [-6.62, 2.27, 27.96], [-8.09, 1.12, 28.07], [-5.55, -1.5, 28.1], [-3.27, 0.28, 26.6], [-9.16, 2.83, 26.85], [-4.01, -1.49, 26.19]], "largest_force_eV_per_A": 0.074}, "notes_on_the_results": {"warnings": ["The slab of La₂O₂Te carries a field, by which its levels are put 0.33 eV higher at the interface than in its middle. The values are less sure for that.", "The joined cell has next to no gap in r²SCAN, so the offsets depend on how the states there are filled.", "The joined cell has rearranged, moving an atom of Te in La₂O₂Te by 1.4 Å and an atom of O in Te₂O₅ by 2.4 Å, and another search could end elsewhere.", "The crystals have begun to react or mix, and the values include that. These atoms have lost at least half of their shortest bonds to their own crystal, and are bonded to the other: 2 O of Te₂O₅ (from Te to La).", "Alone, the slab of Te₂O₅ has rearranged, moving an atom of O by 1.9 Å. Its bare levels are that slab's, and the work is measured against it."]}, "run_times": ["structure search with the learned potential PET-MAD and D3 (268 atoms): 1,252 s on 16 vCPUs (AMD EPYC).", "r²SCAN+rVV10 potentials and edges of a bulk crystal in our DFT code, 2 runs (5 to 14 atoms): 6 to 13 s each on 16 vCPUs (AMD EPYC).", "HSE06 band edges of a bulk crystal in our DFT code, 2 runs (5 to 14 atoms): 17 s each on 16 vCPUs (AMD EPYC, Intel Xeon).", "r²SCAN+rVV10 relaxation of a slab in our DFT code, 7 runs (100 to 268 atoms): 57 to 4,507 s each on 16 vCPUs (AMD EPYC, Intel Xeon).", "r²SCAN+rVV10 single point of a slab in our DFT code, 5 runs (100 to 268 atoms): 22 to 660 s each on 16 vCPUs (AMD EPYC, Intel Xeon)."]}